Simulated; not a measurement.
{"property": "ideal biaxial strength", "host": "BAs", "host_structure": "zinc-blende", "load": "biaxial tension in (1 0 0)", "series": ["Ideal strengths of zinc-blende BAs", "The ideal strength of zinc-blende crystals in biaxial tension in (1 0 0)"], "definition": "The crystal is stretched equally along x and y, in (1 0 0), as in a strained film. It is free along the normal, and its atoms relax. The stress is the mean of xx and yy. The x axis is along [0 1 0]. The ideal strength is the first peak of the true stress against the engineering strain, along a path that keeps the cell's periodicity and the symmetry that the load leaves. It is an upper bound for a crystal with no defects, and real ones usually fail far below it.", "method": "r²SCAN, PBEsol and RPBE each relaxed the crystal and followed its own path, in VASP 6.6.1 (a patched build), in a cell of 2 atoms with 10,648 k-points and Gaussian smearing of 0.1 eV. All values are from plane waves to 600 eV and the PAW datasets B_GW and As_d. Stresses were corrected for the basis's Pulay stress. An optimiser of ours relaxed whatever the load's symmetry leaves free, until what was left should change the stress by about 1% or 0.02 GPa, though a point, even the peak, can be some 6% high where the crystal is about to give way. The highest point was then nudged, within that symmetry, and relaxed again more tightly. A fall of under 2% or 0.03 GPa isn't counted as a peak. The peak is the highest calculated point, so its strain can be off by half a step, and its stress can be about 2% low. HSE06 is a single point at r²SCAN's peak, on 216 k-points. Its stress is the slope of its energy along that path, with r²SCAN's change to the finer mesh added, so it only estimates its own peak. The runs had no spin, and at the highest stress a start from parallel moments found no lower state. r²SCAN's path was tested near its highest stress, and further back if it was unstable there. The test took the phonons by finite displacements (Phonopy), at the 16 wavevectors of a supercell of 32 atoms with 81 k-points, and long waves in every direction from the elastic constants under that stress. It misses instabilities at other wavevectors, and any that has healed by that strain. Wavevectors are in the conventional cell's reciprocal vectors. Gaps are those on the k-mesh. There is no spin–orbit coupling, zero-point motion or temperature.", "known_errors": "Values of this sort haven't been checked against measurements. In a sample of cases, a finer k-mesh with less smearing moved most peaks by under 1%, but several metals' by up to 7%. Where a curve pauses, the mesh can also decide whether that pause counts as the first peak, and so change the value severalfold. Single points in a second code, our DFT code, on the same structures gave most peak stresses within 2%, and all over 1 GPa within 6%. Where PBEsol's peak was estimated in the same way as HSE06's, as a test, it missed that functional's own by 1% at the median, but by over 10% in a few cases.", "peak_stress_GPa": {"r2SCAN": 30.1, "PBEsol": 28.5, "RPBE": 26.6, "HSE06": 31.4}, "agreement": "The methods span 4.8 GPa, or 16% of their mean size.", "strain_at_the_peak_percent": {"r2SCAN": 24.0, "PBEsol": 22.0, "RPBE": 24.0}, "how_the_path_ends": {"r2SCAN, PBEsol and RPBE": "The stress passes through a smooth peak."}, "earlier_instability": "In r²SCAN no tested phonon or long wave is clearly unstable at a strain of 20.0%, where the stress is 98% of its highest.", "peak_stress_over_modulus_under_this_load_r2SCAN": 0.093, "unstrained_crystal": {"space_group": "F-43m (216)", "conventional_cell_to_which_the_indices_refer": {"r2SCAN": {"a_ang": 4.786}, "PBEsol": {"a_ang": 4.767}, "RPBE": {"a_ang": 4.839}}, "modulus_under_this_load_from_the_elastic_constants_r2SCAN_GPa": 323, "the_same_from_a_parabola_through_the_path's_first_three_points_r2SCAN_GPa": 323, "structure_r2SCAN": {"cell_ang": [[2.393, 2.393, 0.0], [0.0, 2.393, 2.393], [2.393, 0.0, 2.393]], "atoms_ang": ["B 0.000 0.000 0.000", "As 1.196 1.196 1.196"]}}, "path_r2SCAN": {"columns": ["strain_percent", "stress_GPa", "energy_meV_per_atom", "volume_change_percent", "strain_along_z_percent", "the_B–As_bond_that_stretches_most_ang", "gap_eV"], "rows": ["0.0 | 0.0 | 0.0 | 0.0 | 0.0 | 2.072 | 1.37", "0.8 | 2.51 | 1.8 | 1.2 | -0.4 | 2.081 | 1.2", "2.0 | 5.98 | 10.6 | 3.1 | -0.9 | 2.094 | 0.95", "4.0 | 11.1 | 40.6 | 6.2 | -1.8 | 2.116 | 0.57", "6.0 | 15.4 | 87.3 | 9.2 | -2.8 | 2.138 | 0.22", "8.0 | 19.0 | 148.4 | 12.3 | -3.8 | 2.16 | 0.0", "10.0 | 21.9 | 221.6 | 15.2 | -4.8 | 2.182 | 0.0", "12.0 | 24.3 | 304.7 | 18.0 | -6.0 | 2.204 | 0.0", "14.0 | 26.1 | 395.8 | 20.4 | -7.4 | 2.225 | 0.0", "16.0 | 27.6 | 493.1 | 22.8 | -8.8 | 2.246 | 0.0", "18.0 | 28.7 | 594.9 | 24.7 | -10.4 | 2.266 | 0.0", "20.0 | 29.4 | 699.8 | 26.5 | -12.1 | 2.287 | 0.0", "22.0 | 29.9 | 806.5 | 27.8 | -14.2 | 2.306 | 0.0", "24.0 | 30.1 | 913.1 | 28.3 | -16.6 | 2.323 | 0.0", "26.0 | 30.0 | 1018.2 | 28.3 | -19.2 | 2.341 | 0.0", "28.0 | 29.3 | 1119.6 | 25.6 | -23.4 | 2.352 | 0.0"]}, "tests_of_stability_r2SCAN": {"columns": ["strain_percent", "lowest_phonon", "stiffness_of_the_softest_long_wave_GPa"], "rows": ["20.0 | 3.67 THz at q = (0.5, 0, -0.5) | 18.1"]}, "path_PBEsol_strain_percent_and_stress_GPa": "0.0 0.01; 0.8 2.44; 2.0 5.8; 4.0 10.8; 6.0 15.0; 8.0 18.4; 10.0 21.2; 12.0 23.5; 14.0 25.3; 16.0 26.7; 18.0 27.7; 20.0 28.3; 22.0 28.5; 24.0 28.0; 26.0 12.5", "path_RPBE_strain_percent_and_stress_GPa": "0.0 -0.01; 0.8 2.26; 2.0 5.37; 4.0 9.95; 6.0 13.8; 8.0 17.0; 10.0 19.6; 12.0 21.7; 14.0 23.4; 16.0 24.6; 18.0 25.5; 20.0 26.1; 22.0 26.5; 24.0 26.6; 26.0 26.4; 28.0 13.8", "at_the_highest_stress_r2SCAN": {"space_group": "I-4m2 (119)", "stresses_xx_yy_zz_yz_xz_xy_GPa_tension_positive": [30.1, 30.1, 0.01, 0.0, 0.0, 0.0], "bonds_in_the_cell_with_their_lengths_unstrained_and_here_ang": ["4 B–As: 2.07 to 2.32"], "structure": {"cell_ang": [[2.967, 2.967, 0.0], [0.0, 2.967, 1.996], [2.967, 0.0, 1.996]], "atoms_ang": ["B 0.000 0.000 0.000", "As 1.484 1.484 0.998"]}}, "gaps_there_on_HSE06's_mesh_eV": {"HSE06": 0.0, "r2SCAN": 0.0}, "run_times": ["r²SCAN relaxation of the crystal, in VASP (2 atoms): 215 s on 16 vCPUs (AMD EPYC).", "r²SCAN relaxations along the path, in VASP (2 atoms): 859 s on 16 vCPUs (AMD EPYC).", "r²SCAN single point at the peak, and a trial of moments, in VASP (2 atoms): 260 s on 16 vCPUs (AMD EPYC).", "HSE06 single point at the peak, in VASP (2 atoms): 185 s on 32 vCPUs (Intel Xeon).", "r²SCAN single point at the peak, in VASP (2 atoms): 7 s on 16 vCPUs (AMD EPYC).", "r²SCAN phonons and stiffness of the unstrained crystal, in VASP (32 atoms): 1,911 s on 32 vCPUs (AMD EPYC).", "r²SCAN phonons and stiffness of the strained crystal, in VASP (32 atoms): 1,553 s on 32 vCPUs (Intel Xeon).", "PBEsol relaxation of the crystal, in VASP (2 atoms): 19 s on 16 vCPUs (Intel Xeon).", "PBEsol relaxations along the path, in VASP (2 atoms): 463 s on 16 vCPUs (AMD EPYC).", "RPBE relaxation of the crystal, in VASP (2 atoms): 25 s on 16 vCPUs (AMD EPYC).", "RPBE relaxations along the path, in VASP (2 atoms): 550 s on 16 vCPUs (Intel Xeon)."]}